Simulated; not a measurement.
{"property": "local vibrational modes of a defect", "host": "zinc-blende GaAs", "formula": "GaAs", "defect": "Be on a site of Ga paired with Sn on a site of Ga", "symbol": "Be_Ga–Sn_Ga", "charge": "0", "space_group_of_the_host": "F-43m", "series": ["Local modes of Be on a site of Ga paired with another defect, in zinc-blende GaAs", "Local modes of Be_Ga–Sn_Ga in zinc-blende GaAs, by charge", "Local modes of Be_Ga–Sn_Ga(0) across hosts"], "method": "Every value is calculated by DFT, and not measured, in the plane-wave PAW program VASP 6.6.1, and is in the meta-GGA r²SCAN unless it's under another method's name. The cell has 64 sites, on the lattice of r²SCAN in our DFT code, with a shifted 2×2×2 k-mesh, a cutoff of 500 eV and the PAW files As_GW, Be, Ga_d_GW and Sn_d. Each run began with a rough one in PBEsol. The form and spin that it starts from were the lowest at this charge in HSE06, in a search of many sites, shapes and spins in our DFT code, on an earlier build, in which this charge is stable for some Fermi levels. That leaves out states whose carrier spreads into the host's bands. Such a search misses a lower form in about 4% of cases. r²SCAN relaxed that start, and moved the light atom (Be#1) by ±0.02 Å along three axes. The other force constants began as the perfect supercell's in r²SCAN, with guessed springs for new bonds. Those that a local mode needs were then calculated, by further moves along it, until at least 95% of it lay along calculated moves. That analysis is by our own code. To compare methods, r²SCAN, the screened hybrid HSE06 and the GGAs PBEsol and RPBE were each set to relax the defect in a cell of 64 sites with one k-point, and to move it there along the highest of those modes, up to three (only the highest of a degenerate set), allowing for a small change in their shape. All keep that one lattice. Each method's own would change its values. There is no dispersion term, spin–orbit coupling, temperature or zero-point expansion of the lattice.", "lab_check": "For modes of heavier atoms, r²SCAN passed a check against 45 measured lines in semiconductors, with none in an oxide. It found no mode for one. Its harmonic values of the rest were 2.0% off on average and 9% at worst, and its changes between defects in one host were 8% off, with the right sign in 269 of the 270 that were over 3%. HSE06 was about 2% off, and PBEsol and RPBE 3 to 4% too low. Over both H and heavier atoms, 45 isotope shifts were 4.6% off. Most of the measured lines were read in abstracts, reviews and tables, and no mode in a gap of the host's bands was among them.", "known_error": "No larger cell was tried in this host. In silicon, a cell of this size with this k-mesh mostly gave wavenumbers up to 3% lower than one of 216 sites, and another structure for H beside Pt or Ag. Harder PAW files at 950 eV changed 115 defects' modes by 0.5% on average and 7% at most. Moving every atom changed three defects' by at most 0.2%. A mode near a band's edge can count as local in one cell and not in another, and one can be missed if it's weakly localised, above all in a gap, or if it lies mostly on a displaced neighbour. Under 1,000 cm⁻¹ HSE06's values, which come from its forces, are now and then rough. ", "definitions": "A local mode here lies outside the perfect crystal's phonon bands (over 1% above their top, or in a gap and 2.5% clear of them), and has at least 30% of its kinetic energy on the light atoms and their neighbours. The defect's other atoms may have modes of their own, which are given apart, and only where they were calculated and lie over 2% above the bands. The point group is that of the atoms within about 3 Å of the defect, to 0.05 Å. Modes that it makes degenerate are given as one, at their mean, since the cell's shape and its k-points can split them, and can lower the point group too. Wavenumbers are harmonic unless they're called anharmonic, and are for each element's commonest isotope. Whether a mode shows in infrared absorption or Raman scattering isn't calculated. A light atom's force constants and own wavenumbers are with every other atom held, along its three principal axes, and aren't lines of a spectrum. Its quartiles are those of the wavenumbers among which its kinetic energy along that axis is shared once all atoms move. Inside the host's bands these are rough, since they rest mostly on the perfect crystal's force constants, and are no sharp lines. A small v is a vacancy.", "structure_in_r²SCAN": {"shape": "One Be lies on a 4-fold site of Ga, with 4 As at 2.29 to 2.30 Å. One Sn lies on a 4-fold site of Ga, with 4 As at 2.59 to 2.61 Å. Those two atoms are 4.00 Å apart.", "point_group": "Cs", "atoms_Å": {"Be#1": "0.000 0.000 0.000", "As#2": "1.304 -1.304 -1.350", "As#3": "-1.350 -1.306 1.306", "As#4": "1.306 1.350 1.306", "As#5": "-1.277 1.277 -1.428", "Sn#6": "-2.828 2.828 -0.041"}, "largest_force_left_eV/Å": 0.008}, "electrons_in_r²SCAN": {"net_spin_μB": 0, "least_gap_within_one_spin_at_the_k_point_eV": 1.65, "energies_of_other_net_spins_above_it_unrelaxed_with_64_sites_and_one_k_point_eV": {"2 μB": 1.6}}, "top_of_the_host's_phonon_bands_in_r²SCAN": "285 cm⁻¹, from the force constants of a perfect cell of 216 sites. Those lack the long-range field of the longest longitudinal optical waves, which may lie higher, or in a gap. Without that field a gap among the optical bands can also close, and a mode in it then isn't listed.", "local_modes": [{"r²SCAN_wavenumber_cm⁻¹": 479, "degeneracy": 1, "lies": "68% above the host's phonon bands", "shares_of_its_kinetic_energy": {"Be#1": 0.93, "As#2": 0.03}, "moves_for_a_longest_of_1": {"Be#1": "-0.25 0.27 0.93", "As#2": "0.03 -0.03 -0.04"}, "changes_of_bonds_with_those_moves": {"Be#1–As#2": 0.91, "Be#1–As#4": -0.59, "Be#1–As#3": -0.56, "Be#1–As#5": 0.32}, "direction_of_Be#1's_move": "21° from a ⟨100⟩ direction", "by_method_with_64_sites_and_one_k_point_cm⁻¹": {"r²SCAN": 487, "HSE06": 494, "PBEsol": 498, "RPBE": 519}, "methods'_range_as_%_of_their_mean": 6.4}, {"r²SCAN_wavenumber_cm⁻¹": 476, "degeneracy": 1, "lies": "67% above the host's phonon bands", "shares_of_its_kinetic_energy": {"Be#1": 0.93, "As#3": 0.03, "As#4": 0.03}, "moves_for_a_longest_of_1": {"Be#1": "0.71 0.71 -0.01", "As#3": "-0.04 -0.04 0.03", "As#4": "-0.04 -0.04 -0.03"}, "changes_of_bonds_with_those_moves": {"Be#1–As#4": -0.88, "Be#1–As#3": 0.89}, "direction_of_Be#1's_move": "1° from a ⟨110⟩ direction", "by_method_with_64_sites_and_one_k_point_cm⁻¹": {"r²SCAN": 489, "HSE06": 496, "PBEsol": 495, "RPBE": 521}, "methods'_range_as_%_of_their_mean": 6.5}, {"r²SCAN_wavenumber_cm⁻¹": 458, "degeneracy": 1, "lies": "61% above the host's phonon bands", "shares_of_its_kinetic_energy": {"Be#1": 0.93, "As#5": 0.04}, "moves_for_a_longest_of_1": {"Be#1": "0.66 -0.66 0.36", "As#5": "-0.04 0.04 -0.04"}, "changes_of_bonds_with_those_moves": {"Be#1–As#2": -0.58, "Be#1–As#4": -0.21, "Be#1–As#3": -0.21, "Be#1–As#5": 1.03}, "direction_of_Be#1's_move": "14° from a ⟨111⟩ direction", "by_method_with_64_sites_and_one_k_point_cm⁻¹": {"r²SCAN": 448, "HSE06": 457, "PBEsol": 452, "RPBE": 475}, "methods'_range_as_%_of_their_mean": 5.9}], "light_atoms_in_r²SCAN": [{"atom": "Be#1", "neighbours_Å": {"As#2": 2.286, "As#4": 2.288, "As#3": 2.288, "As#5": 2.302}, "principal_axes": [{"axis": "-0.25 0.27 0.93", "force_constant_eV/Å²": 7.15, "own_wavenumber_cm⁻¹": 465, "quartiles_cm⁻¹": [480, 480, 480]}, {"axis": "0.71 0.70 -0.01", "force_constant_eV/Å²": 7.06, "own_wavenumber_cm⁻¹": 461, "quartiles_cm⁻¹": [480, 480, 480]}, {"axis": "-0.66 0.66 -0.37", "force_constant_eV/Å²": 6.52, "own_wavenumber_cm⁻¹": 444, "quartiles_cm⁻¹": [460, 460, 460]}]}], "bonds_by_method_with_64_sites_and_one_k_point_Å": {"mean from Be#1 to As#2, As#4, As#3 and As#5": {"r²SCAN": 2.29, "HSE06": 2.283, "PBEsol": 2.276, "RPBE": 2.26}}, "host_crystal": {"primitive_cell_Å": ["2.8340 -2.8341 0.0000", "-2.8340 0.0000 -2.8340", "2.8340 2.8341 0.0000"], "supercell_matrices": {"64 sites": [[2, 4, 2], [2, 0, 2], [2, 0, -2]]}}, "run_times": ["r²SCAN relaxation, force constants and local modes, in VASP, in the small cell, on a 2×2×2 k-mesh (64 atoms): 2,856 s on 32 vCPUs (AMD EPYC).", "r²SCAN relaxation and displacements, in VASP, in the small cell (64 atoms): 1,226 s on 16 vCPUs (AMD EPYC).", "HSE06 relaxation and displacements, in VASP, in the small cell (64 atoms): 1,685 s on 32 vCPUs (Intel Xeon).", "PBEsol relaxation and displacements, in VASP, in the small cell (64 atoms): 631 s on 16 vCPUs (AMD EPYC).", "RPBE relaxation and displacements, in VASP, in the small cell (64 atoms): 459 s on 16 vCPUs (AMD EPYC).", "r²SCAN single point at another spin, in VASP, in the small cell (64 atoms): 98 s on 32 vCPUs (Intel Xeon)."]}